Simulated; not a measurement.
{"material": "P4₂/nmc ZrO₂(001) on Pca2₁ HfO₂(100)", "family": "junctions of semiconductors and insulators", "design": {"substrate": "HfO2 Pca2_1", "film": "ZrO2 P4_2/nmc", "fit": 1}, "method": "One abrupt interface between two stoichiometric slabs in vacuum, at 0 K, with the film strained to the substrate. Indices are on the axes of each space group's standard setting. Each crystal was relaxed beforehand in r²SCAN+rVV10 in VASP. The learned potential PET-MAD ranked its faces and endings, and with D3 chose the arrangement, and but for magnetic metals and some other magnets set the film's thinning and inner displacements and each slab's far face, which DFT holds as they are. r²SCAN+rVV10 in our DFT code (PAW, 480 eV, dipole correction) relaxed up to 6 Å on each side of the interface, and the same atoms of each slab alone, for up to three pairs of endings. The values are those of the pair with the highest work of separation less the cost of its two cuts, which is the potential's less what the bare slabs gain in DFT. Band edges are those of the unstrained bulk crystals in HSE06, plus any spin–orbit shift from r²SCAN in VASP, lined up by the atoms' potentials in each slab's middle, and followed to the interface along any field there.", "check_against_measurements": {"summary": "The valence offsets were compared with published measurements on 103 pairs, whatever face was measured, and the conduction offsets on 40, many of them derived from measured gaps. They were 0.91 and 0.93 eV off (root mean square). Half of the valence offsets were within 0.38 eV, but 19 missed by over 1 eV, and the worst by 3.9 eV. Sorted afterwards, those with a face that is said to be made neutral by a partly filled plane, or with a warning of a field, did no better than predicting no change, and those with a gap of over 6 eV were about 1.2 eV off. The work and the dipole are unchecked. About a fifth of the library was added after this comparison: most of its magnets, ordered alloys and semimetals, every crystal of over 24 atoms, and those with Pr, Nd or a noble gas.", "properties": {"valence offset": {"bar": "missed, with a mean error in a change of 0.92 eV, against a bar of 0.35 and 1.76 for predicting no change", "least_change_taken_as_resolved": "0.95 eV"}, "conduction offset": {"bar": "missed, with a mean error in a change of 0.70 eV, against a bar of 0.35 and 1.42 for predicting no change", "least_change_taken_as_resolved": "0.95 eV"}}}, "warnings": ["Nothing tests how far the two crystals would react in time, or whether this interface could be grown. Other faces, endings or oxygen contents can give very different values."], "caution": "Some of these results are doubtful; see the notes after them.", "substrate": {"formula": "HfO2", "space_group": "Pca2_1", "lattice_lengths_A": [5.223, 5.015, 5.037], "face": "(100)", "cells_in_the_ending": 1, "outer_planes_before_relaxing": "O, O at 0.5 Å, Hf at 1.1 Å, Hf at 1.4 Å (the cut goes through a plane of O₂, and leaves it partly filled, with O)", "on_the_relaxed_bare_face": "each element's outermost atom lies at a depth of 0.0 Å for O and 0.9 Å for Hf", "hse06_gap_eV": 6.04, "r2scan_rvv10_gap_without_spin_orbit_coupling_eV": 4.95, "spin_orbit_coupling_included": true, "bare_ionisation_energy_eV": 8.8, "bare_electron_affinity_eV": 2.76}, "film": {"formula": "ZrO2", "space_group": "P4_2/nmc", "lattice_lengths_A": [3.596, 3.596, 5.201], "face": "(001)", "cells_in_the_ending": 1, "outer_planes_before_relaxing": "O, Zr at 1.0 Å, O at 2.1 Å, O at 2.6 Å", "on_the_relaxed_bare_face": "each element's outermost atom lies at a depth of 0.0 Å for O and 1.0 Å for Zr", "note": "The lattice lengths are the unstrained crystal's, and the bare levels the strained film's.", "hse06_gap_eV": 5.69, "r2scan_rvv10_gap_without_spin_orbit_coupling_eV": 4.58, "spin_orbit_coupling_included": true, "bare_ionisation_energy_eV": 8.92, "bare_electron_affinity_eV": 3.23}, "fit": "2 cells of ZrO₂(001) on 1 of HfO₂(100), with [1-10] along [010], in 25.3 Å² and 84 atoms; the film is strained by −0.9% and −1.4% in the plane and +0.7% along its normal", "values": {"valence_offset_eV": -0.22, "conduction_offset_eV": -0.57, "work_of_separation_J_per_m2": 3.49, "shortest_distance_across_A": 2.13, "interface_dipole_eV": -0.1, "alignment": "staggered (type II), with the lower conduction edge in ZrO₂ and the higher valence edge in HfO₂"}, "standard_errors": {}, "definitions": {"valence_offset_eV": "The film's valence edge less the substrate's.", "conduction_offset_eV": "The film's conduction edge less the substrate's.", "work_of_separation_J_per_m2": "The energy to part the interface into two relaxed slabs, with the film still strained.", "shortest_distance_across_A": "The shortest distance between an atom of the substrate and one of the film.", "interface_dipole_eV": "How far joining raises the film's levels against the substrate's, from where a common vacuum level puts them."}, "search": ["the learned potential PET-MAD, with D3's dispersion, relaxed 32 placings, and has a work of separation of 3.41 J/m² for this one", "HfO₂ ends, before relaxing and in one cell of its face, in O, O at 0.5 Å, Hf at 1.1 Å, Hf at 1.4 Å (the cut goes through a plane of O₂, and leaves it partly filled, with O)", "ZrO₂ ends, before relaxing and in one cell of its face, in O, Zr at 1.0 Å, O at 2.1 Å, O at 2.6 Å"], "other_endings": [], "bonding": "shortest distance across 2.13 Å (O–Hf, the film's atom first); contacts within 1.17 times their covalent radii and 0.7 Å of both atoms' shortest: O–Hf 11.9 per nm² at 2.13–2.26 Å, Zr–O 11.9 per nm² at 2.17–2.27 Å", "structure": {"cell_A": [[5.015, 0.0, 0.0], [0.0, 5.037, 0.0], [0.0, 0.0, 50.4]], "symbols": "O O Hf Hf O O O O Hf Hf O O O O Hf Hf O O O O Hf Hf O O O O Hf Hf O O O O Hf Hf O O O O Hf Hf O O O Zr O O Zr O O Zr O O Zr O O Zr O O Zr O O Zr O O Zr O O Zr O O Zr O O Zr O O Zr O O Zr O O Zr O", "substrate_atoms": 42, "positions_from_the_learned_potential_A": [[0.01, 3.82, 7.09], [2.46, 1.13, 7.28], [1.2, 2.53, 8.03], [3.79, 4.99, 8.21], [2.72, 3.43, 8.89], [0.08, 1.29, 9.14], [0.11, 3.79, 9.68], [2.74, 0.84, 10.02], [3.82, 2.52, 10.62], [1.18, 5.01, 10.94], [2.18, 3.27, 11.51], [4.83, 1.26, 11.93], [4.82, 3.77, 12.24], [2.15, 0.69, 12.73], [1.17, 2.52, 13.25], [3.85, 0.0, 13.59], [2.87, 3.21, 14.11], [0.2, 1.26, 14.64], [0.2, 3.78, 14.8], [2.87, 0.69, 15.34], [3.85, 2.52, 15.86], [1.17, 0.0, 16.2], [2.15, 3.21, 16.72], [4.81, 1.26, 17.25], [4.81, 3.78, 17.41], [2.15, 0.69, 17.95], [1.17, 2.52, 18.47], [3.85, 0.0, 18.81], [2.87, 3.21, 19.33], [0.2, 1.26, 19.86], [0.2, 3.78, 20.04], [2.86, 0.71, 20.56], [3.85, 2.51, 21.09], [1.17, 5.04, 21.43], [2.17, 3.24, 21.96], [4.82, 1.26, 22.47], [4.83, 3.77, 22.68], [2.17, 0.73, 23.17], [1.17, 2.51, 23.72], [3.85, 5.04, 24.05], [2.82, 3.27, 24.62], [0.19, 1.25, 25.07], [2.55, 3.75, 43.31], [3.8, 2.48, 42.34], [0.04, 3.74, 41.39], [2.55, 3.74, 40.67], [3.79, 5.01, 39.69], [0.04, 3.76, 38.67], [2.55, 3.76, 38.08], [3.79, 2.5, 37.05], [0.03, 3.76, 36.0], [2.54, 3.76, 35.49], [3.79, 5.02, 34.44], [0.04, 3.76, 33.39], [2.54, 3.76, 32.87], [3.79, 2.5, 31.82], [0.06, 3.76, 30.72], [2.6, 3.58, 30.14], [3.82, 0.03, 29.3], [4.86, 3.76, 28.03], [2.25, 3.34, 27.34], [3.84, 2.52, 26.38], [0.18, 3.77, 25.33], [0.04, 1.23, 43.31], [1.29, 5.0, 42.34], [2.55, 1.22, 41.39], [0.04, 1.23, 40.67], [1.28, 2.5, 39.69], [2.55, 1.24, 38.67], [0.04, 1.25, 38.08], [1.29, 5.02, 37.05], [2.54, 1.24, 36.0], [0.03, 1.24, 35.49], [1.28, 2.5, 34.44], [2.54, 1.24, 33.39], [0.03, 1.24, 32.87], [1.29, 5.02, 31.82], [2.69, 1.07, 30.87], [0.11, 1.25, 30.29], [1.2, 2.52, 29.08], [2.23, 0.86, 28.36], [4.85, 1.25, 27.69], [1.18, 0.02, 26.68], [2.84, 0.75, 25.78]], "relaxed_positions_A": [[0.01, 3.82, 7.09], [2.46, 1.13, 7.28], [1.2, 2.53, 8.03], [3.79, 4.99, 8.21], [2.72, 3.43, 8.89], [0.08, 1.29, 9.14], [0.11, 3.79, 9.68], [2.74, 0.84, 10.02], [3.82, 2.52, 10.62], [1.18, 5.01, 10.94], [2.18, 3.27, 11.51], [4.83, 1.26, 11.93], [4.82, 3.77, 12.24], [2.15, 0.69, 12.73], [1.17, 2.52, 13.25], [3.85, 0.0, 13.59], [2.87, 3.21, 14.11], [0.2, 1.26, 14.64], [0.2, 3.78, 14.8], [2.87, 0.69, 15.34], [3.85, 2.52, 15.86], [1.17, 0.0, 16.2], [2.15, 3.21, 16.72], [4.81, 1.26, 17.25], [4.81, 3.78, 17.41], [2.15, 0.69, 17.95], [1.17, 2.52, 18.47], [3.85, 0.0, 18.81], [2.87, 3.21, 19.33], [0.2, 1.26, 19.86], [0.2, 3.78, 20.04], [2.87, 0.7, 20.56], [3.85, 2.52, 21.09], [1.17, 5.04, 21.43], [2.16, 3.23, 21.96], [4.82, 1.26, 22.47], [4.82, 3.78, 22.67], [2.16, 0.72, 23.17], [1.17, 2.52, 23.71], [3.85, 5.04, 24.05], [2.82, 3.26, 24.61], [0.2, 1.26, 25.07], [2.56, 3.74, 43.31], [3.81, 2.48, 42.35], [0.05, 3.74, 41.39], [2.56, 3.74, 40.68], [3.8, 5.01, 39.69], [0.05, 3.76, 38.67], [2.56, 3.76, 38.08], [3.8, 2.49, 37.06], [0.04, 3.75, 36.0], [2.55, 3.75, 35.49], [3.8, 5.01, 34.44], [0.05, 3.75, 33.39], [2.55, 3.75, 32.87], [3.8, 2.49, 31.82], [0.05, 3.77, 30.72], [2.59, 3.59, 30.15], [3.82, 0.03, 29.3], [4.87, 3.76, 28.03], [2.25, 3.34, 27.33], [3.84, 2.52, 26.37], [0.18, 3.77, 25.32], [0.05, 1.22, 43.31], [1.31, 5.0, 42.35], [2.56, 1.22, 41.39], [0.05, 1.22, 40.68], [1.29, 2.49, 39.69], [2.56, 1.24, 38.67], [0.05, 1.24, 38.08], [1.3, 5.01, 37.06], [2.55, 1.23, 36.0], [0.04, 1.23, 35.49], [1.3, 2.49, 34.44], [2.55, 1.23, 33.39], [0.05, 1.23, 32.87], [1.3, 5.01, 31.82], [2.69, 1.08, 30.86], [0.11, 1.25, 30.3], [1.2, 2.52, 29.08], [2.22, 0.85, 28.36], [4.85, 1.26, 27.69], [1.18, 0.02, 26.68], [2.85, 0.74, 25.78]], "largest_force_eV_per_A": 0.04}, "notes_on_the_results": {"warnings": ["HfO₂'s bare levels, and so the dipole, are those of its partly filled plane, and may be far from a real surface's. So may the line-up, where the crystals hardly bond."]}, "run_times": ["structure search with the learned potential PET-MAD and D3 (84 atoms): 143 s on 16 vCPUs (Intel Xeon).", "r²SCAN+rVV10 potentials and edges of a bulk crystal in our DFT code, 2 runs (6 to 12 atoms): 4 to 10 s each on 16 vCPUs (AMD EPYC, Intel Xeon).", "HSE06 band edges of a bulk crystal in our DFT code, 2 runs (6 to 12 atoms): 6 to 11 s each on 16 vCPUs (AMD EPYC).", "r²SCAN+rVV10 relaxation of a slab in our DFT code, 3 runs (42 to 84 atoms): 36 to 129 s each on 16 vCPUs (AMD EPYC).", "r²SCAN+rVV10 single point of a slab in our DFT code, 3 runs (42 to 84 atoms): 15 to 146 s each on 16 vCPUs (AMD EPYC)."]}